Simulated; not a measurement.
{"series": "Adsorption of WF6 on fluorinated SiO₂", "what_changes": "its form and face", "about": "These values are gathered from the members' own records, and the series may have further members that aren't given here. A pair of members is compared in the methods that have both. The methods disagree on it if two put it in opposite orders, each by more than any stated margin, and it's otherwise too close to tell if one is within that margin. Signs are counted likewise. A percentage is null where the mean size is within the margin. Agreement between methods doesn't show that they're right.", "quantities": [{"quantity": "adsorption energy, in eV", "methods_and_checks": ["Plane-wave PAW DFT, with one adsorbate in a periodic slab's cell. A learned potential proposed the poses, r²SCAN+rVV10 relaxed the best, and the other functionals took its lowest structure, which they relaxed again on metals and left as it was elsewhere, so another form may be lower in them. Each value is for the lowest structure found in which the adsorbate stays whole, counted from the clean slab and the free adsorbate, and is negative for binding. A member that reacted in every start, or in effect in its lowest structure, is missing. Reactions weren't searched for and no barrier was calculated, so a member with no remark on a lower product may be only metastable too. Members can also differ in their cell, as each one's coverage shows, and unlike surfaces in their slab's thickness and in how fully they're ended."], "members": [{"member": "α-quartz SiO₂(0001) with 9.7 F per nm²", "note": "0.7 per nm²; no bond to the surface; its class is unchecked against measurements", "r²SCAN+rVV10": -0.32, "rev-vdW-DF2": -0.18, "RPBE-D3": -0.21, "HSE06-D3": -0.28, "ωB97M-V": -0.28}, {"member": "α-cristobalite SiO₂(101) with 4.9 F per nm²", "note": "0.6 per nm²; no bond to the surface; its class is unchecked against measurements", "r²SCAN+rVV10": -0.33, "rev-vdW-DF2": -0.21, "RPBE-D3": -0.27, "HSE06-D3": -0.34, "ωB97M-V": -0.3}, {"member": "amorphous SiO₂ with 4.1 F per nm²", "note": "0.7 per nm²; no bond to the surface, reaching below the outermost atoms; counted from a metastable form of the clean slab; its class is unchecked against measurements", "r²SCAN+rVV10": -0.51, "rev-vdW-DF2": -0.39, "RPBE-D3": -0.48, "HSE06-D3": -0.58, "ωB97M-V": -0.49}], "agreement": {"margin": 0.05, "all methods": {"on_each_member's_sign": {"agree": 3, "disagree": 0}, "on_each_pair's_order": {"agree": 2, "disagree": 0, "too_close_to_tell": 1}}, "rev-vdW-DF2 against r²SCAN+rVV10": {"on_each_member's_sign": {"agree": 3, "disagree": 0}, "on_each_pair's_order": {"agree": 2, "disagree": 0, "too_close_to_tell": 1}, "mean_difference": 0.127, "mean_absolute_difference_as_percent_of_the_mean_size": 32.8, "mean_absolute_difference_in_changes_between_members_as_percent_of_their_mean_size": 10.5}, "RPBE-D3 against r²SCAN+rVV10": {"on_each_member's_sign": {"agree": 3, "disagree": 0}, "on_each_pair's_order": {"agree": 2, "disagree": 0, "too_close_to_tell": 1}, "mean_difference": 0.0667, "mean_absolute_difference_as_percent_of_the_mean_size": 17.2, "mean_absolute_difference_in_changes_between_members_as_percent_of_their_mean_size": 42.1}, "HSE06-D3 against r²SCAN+rVV10": {"on_each_member's_sign": {"agree": 3, "disagree": 0}, "on_each_pair's_order": {"agree": 2, "disagree": 0, "too_close_to_tell": 1}, "mean_difference": -0.0133, "mean_absolute_difference_as_percent_of_the_mean_size": 10.3, "mean_absolute_difference_in_changes_between_members_as_percent_of_their_mean_size": 57.9}, "ωB97M-V against r²SCAN+rVV10": {"on_each_member's_sign": {"agree": 3, "disagree": 0}, "on_each_pair's_order": {"agree": 2, "disagree": 0, "too_close_to_tell": 1}, "mean_difference": 0.03, "mean_absolute_difference_as_percent_of_the_mean_size": 7.8, "mean_absolute_difference_in_changes_between_members_as_percent_of_their_mean_size": 10.5}}}]}